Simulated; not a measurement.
{"material": "C2/c Pd₅B₂(100) on P2₁/c LaTaO₄(001)", "family": "metals on semiconductors and insulators", "design": {"substrate": "LaTaO4", "film": "Pd5B2", "fit": 1}, "method": "One abrupt interface between two stoichiometric slabs in vacuum, at 0 K, with the film strained to the substrate. Indices are on the axes of each space group's standard setting. Each crystal was relaxed beforehand in r²SCAN+rVV10 in VASP. The learned potential PET-MAD ranked its faces and endings, and with D3 chose the arrangement, and but for magnetic metals and some other magnets set the film's thinning and inner displacements and each slab's far face, which DFT holds as they are. r²SCAN+rVV10 in our DFT code (PAW, 480 eV, dipole correction) relaxed up to 6 Å on each side of the interface, and the same atoms of each slab alone, for up to three pairs of endings. The values are those of the pair with the highest work of separation less the cost of its two cuts, which is the potential's less what the bare slabs gain in DFT. Band edges are those of the unstrained bulk crystals in HSE06, plus any spin–orbit shift from r²SCAN in VASP, lined up by the atoms' potentials in each slab's middle, and followed to the interface along any field there.", "check_against_measurements": {"summary": "The barriers were compared with published measurements on 249 pairs, whatever face was measured and with a pair's two barriers related by its measured gap, and were 0.45 eV off for electrons and 0.53 for holes (root mean square), with the largest misses on wide gaps. Their differences between two substrates under one metal beat predicting none, though for electrons only narrowly without the gaps of over 5 eV, but those between two metals on one substrate didn't: they were 0.44 eV off against 0.38, though 70% of those measured at 0.2 eV or more had the right sign. The works were compared with those of 62 pairs, mostly from liquid drops on ceramics or glass and then raised by 28% (the median by which the solid metals' calculated surface energies exceed their liquids' measured surface tensions), and were 0.76 J/m² too high on average, most of all on nitrides, SiC and diamond, and their differences were worse than predicting none (1.04 against 0.54 J/m²). The dipole is unchecked. Where two metals' barriers were calculated to differ by 0.65 eV or more, the measured difference was typically a third of that, so a ranking of metals is the calculation's, and may not hold in real contacts. The 25 electron barriers that were calculated at 0.6 eV or less, with 1.5 eV or more for holes, were 0.5 eV too low on average. About a fifth of the library was added after this comparison: most of its magnets, ordered alloys and semimetals, every crystal of over 24 atoms, and those with Pr, Nd or a noble gas. Eleven electron barriers with those metals, seven of them Cr's, were then 0.77 eV off, or 0.43 without Cr on BN, which was 2.2 eV too low. Three more were stopped unfinished.", "properties": {"electron barrier": {"bar": "missed, with an error in a change of substrate of 0.63 eV, against a bar of 0.40 and 1.31 for predicting no change", "least_change_taken_as_resolved": "0.65 eV"}, "hole barrier": {"bar": "missed, with an error in a change of substrate of 0.80 eV, against a bar of 0.40 and 1.71 for predicting no change", "least_change_taken_as_resolved": "0.8 eV"}}, "failed": {"a barrier's change between two metals on one substrate": "an error of 0.44 eV, against a bar of 0.40 and 0.38 for predicting no change", "work of separation": "an error in a change of 1.04 J/m², against a bar of 0.45 and 0.54 for predicting no change"}}, "known_limit": "Against measurements of liquid metals on crystals with a gap, this method's works of separation did worse than predicting no change. They are those of ideal, clean faces, and can be many times the measured ones, above all on diamond, SiC and nitrides.", "warnings": ["Nothing tests how far the two crystals would react in time, or whether this interface could be grown. Other faces, endings or oxygen contents can give very different values."], "caution": "Some of these results are doubtful; see the notes after them.", "substrate": {"formula": "LaTaO4", "space_group": "P2_1/c", "lattice_lengths_A": [7.617, 5.561, 7.799], "face": "(001)", "cells_in_the_ending": 1, "outer_planes_before_relaxing": "O, La at 0.3 Å, O₂ at 0.8 Å, TaO at 1.2 Å", "on_the_relaxed_bare_face": "each element's outermost atom lies at a depth of 0.0 Å for O, 0.4 Å for La and 1.3 Å for Ta", "hse06_gap_eV": 5.0, "r2scan_rvv10_gap_without_spin_orbit_coupling_eV": 3.98, "spin_orbit_coupling_included": true, "bare_ionisation_energy_eV": 6.78, "bare_electron_affinity_eV": 1.78}, "film": {"formula": "Pd5B2", "space_group": "C2/c", "lattice_lengths_A": [12.818, 4.963, 5.477], "face": "(100)", "cells_in_the_ending": 1, "outer_planes_before_relaxing": "Pd₂, Pd₂B₂ at 1.4 Å, Pd₂ at 2.7 Å", "on_the_relaxed_bare_face": "each element's outermost atom lies at a depth of 0.0 Å for Pd and 1.2 Å for B", "note": "The lattice lengths are the unstrained crystal's, and the bare levels the strained film's.", "bare_work_function_eV": 4.24}, "fit": "3 cells of Pd₅B₂(100) on 2 of LaTaO₄(001), with [001] along [010], in 84.7 Å² and 204 atoms; the film is strained by +2.3% and +1.5% in the plane and −1.6% along its normal", "values": {"electron_barrier_eV": 1.51, "hole_barrier_eV": 3.48, "work_of_separation_J_per_m2": 1.16, "shortest_distance_across_A": 2.09, "interface_dipole_eV": 0.95}, "standard_errors": {"work_of_separation_J_per_m2": 0.04, "electron_barrier_eV": 0.21, "hole_barrier_eV": 0.21, "interface_dipole_eV": 0.53, "shortest_distance_across_A": 0.37}, "definitions": {"electron_barrier_eV": "The substrate's conduction edge less the Fermi level.", "hole_barrier_eV": "The Fermi level less the substrate's valence edge.", "work_of_separation_J_per_m2": "The energy to part the interface into two relaxed slabs, with the film still strained.", "shortest_distance_across_A": "The shortest distance between an atom of the substrate and one of the film.", "interface_dipole_eV": "How far joining raises the film's levels against the substrate's, from where a common vacuum level puts them.", "standard_errors": "Rough allowances for tied endings, a field in a slab, charge in r²SCAN's bands or a semimetal's gap on the k-mesh. They aren't statistical, and leave out the method's own error."}, "search": ["the learned potential PET-MAD, with D3's dispersion, relaxed 96 placings of 3 pairs of endings, and has a work of separation of 1.14 J/m² for this one", "LaTaO₄ ends, before relaxing and in one cell of its face, in O, La at 0.3 Å, O₂ at 0.8 Å, TaO at 1.2 Å", "Pd₅B₂ ends, before relaxing and in one cell of its face, in Pd₂, Pd₂B₂ at 1.4 Å, Pd₂ at 2.7 Å"], "other_endings": ["in the same DFT with Pd₅B₂ ending in Pd₂, Pd₂B₂ at 1.3 Å, Pd₂ at 2.7 Å, which ranks 0.02 J/m² behind: electron barrier 1.59 eV, hole barrier 3.41 eV, dipole +1.22 eV and work of separation 1.07 J/m², with a bare work function of 4.59 eV for Pd₅B₂ and Pd–O nearest across (its joined cell's furthest atom, of Pd, moved 0.61 Å)", "in the same DFT with Pd₅B₂ ending in Pd₂B₂, Pd₂ at 1.5 Å, Pd₂ at 2.4 Å, which ranks 0.03 J/m² behind: electron barrier 1.10 eV, hole barrier 3.90 eV, dipole +2.00 eV and work of separation 1.09 J/m², with a bare work function of 4.88 eV for Pd₅B₂ and B–O nearest across (its joined cell's furthest atom, of B, moved 0.67 Å)", "another pair of endings ties with the first, in this ranking or in the potential's alone, so its values could have come first"], "bonding": "shortest distance across 2.09 Å (Pd–O, the film's atom first); contacts within 1.17 times their covalent radii and 0.7 Å of both atoms' shortest: Pd–O 7.1 per nm² at 2.09–2.35 Å, Pd–La 4.7 per nm² at 2.97–3.70 Å, B–La 1.2 per nm² at 3.15 Å", "structure": {"cell_A": [[5.561, 0.0, 0.0], [0.0, 15.235, 0.0], [0.0, 0.0, 44.8]], "symbols": "O La O O Ta O O Ta O O La O O La O O Ta O O Ta O O La O O La O O Ta O O Ta O O La O O La O O Ta O O Ta O O La O O La O O Ta O O Ta O O La O O La O O Ta O O Ta O O La O O La O O Ta O O Ta O O La O O La O O Ta O O Ta O O La O O La O O Ta O O Ta O O La O O La O O Ta O O Ta O O La O Pd Pd B B Pd Pd Pd Pd Pd Pd B B Pd Pd Pd Pd B B Pd Pd Pd Pd Pd Pd B B Pd Pd Pd Pd B B Pd Pd Pd Pd Pd Pd B B Pd Pd Pd Pd B B Pd Pd Pd Pd Pd Pd B B Pd Pd Pd Pd B B Pd Pd Pd Pd Pd Pd B B Pd Pd Pd Pd B B Pd Pd Pd Pd Pd Pd B B Pd Pd", "substrate_atoms": 120, "positions_from_the_learned_potential_A": [[4.67, 6.21, 6.8], [1.23, 5.05, 7.18], [2.66, 2.76, 7.36], [0.16, 3.07, 7.66], [1.4, 1.6, 8.1], [2.25, 7.52, 7.74], [5.14, 0.77, 8.6], [4.12, 6.75, 8.48], [2.81, 5.23, 8.87], [5.52, 5.52, 9.12], [4.09, 3.27, 9.35], [1.99, 1.87, 9.83], [3.74, 7.11, 10.62], [1.54, 5.93, 10.92], [0.05, 3.44, 11.21], [2.68, 3.9, 11.47], [1.48, 2.32, 11.79], [0.51, 0.64, 11.8], [3.25, 1.58, 12.41], [4.26, 7.52, 12.48], [5.47, 5.93, 12.72], [2.84, 6.33, 12.96], [4.29, 3.96, 13.28], [0.92, 2.68, 13.61], [4.64, 0.3, 14.41], [1.27, 6.64, 14.74], [2.73, 4.27, 15.06], [0.09, 4.67, 15.3], [1.3, 3.08, 15.54], [2.31, 1.4, 15.61], [5.09, 2.35, 16.23], [4.08, 0.68, 16.3], [2.87, 6.71, 16.55], [5.51, 7.1, 16.79], [4.05, 4.73, 17.1], [1.86, 3.46, 17.44], [3.7, 1.07, 18.23], [1.51, 7.41, 18.57], [0.06, 5.04, 18.88], [2.69, 5.44, 19.12], [1.48, 3.85, 19.36], [0.47, 2.18, 19.43], [3.28, 3.11, 20.07], [4.26, 1.43, 20.08], [5.45, 7.49, 20.35], [2.84, 0.29, 20.64], [4.32, 5.47, 20.91], [0.93, 4.21, 21.24], [4.7, 1.82, 22.1], [1.35, 0.48, 22.57], [2.73, 5.85, 22.63], [0.04, 6.16, 22.89], [1.36, 4.65, 23.24], [2.4, 3.0, 23.32], [5.07, 3.86, 24.15], [4.19, 2.16, 23.86], [2.98, 0.67, 24.38], [5.55, 1.04, 24.55], [4.12, 6.47, 24.69], [1.77, 5.31, 24.93], [4.67, 13.83, 6.8], [1.23, 12.66, 7.18], [2.66, 10.38, 7.36], [0.16, 10.69, 7.66], [1.4, 9.22, 8.1], [2.25, 15.13, 7.74], [5.14, 8.39, 8.6], [4.12, 14.37, 8.48], [2.81, 12.84, 8.87], [5.52, 13.13, 9.12], [4.09, 10.88, 9.35], [1.99, 9.49, 9.83], [3.74, 14.73, 10.62], [1.54, 13.55, 10.92], [0.05, 11.06, 11.21], [2.68, 11.52, 11.47], [1.48, 9.94, 11.79], [0.51, 8.26, 11.8], [3.25, 9.2, 12.41], [4.26, 15.14, 12.48], [5.47, 13.55, 12.72], [2.84, 13.95, 12.96], [4.29, 11.58, 13.28], [0.92, 10.3, 13.61], [4.64, 7.92, 14.41], [1.27, 14.26, 14.74], [2.73, 11.89, 15.06], [0.09, 12.28, 15.3], [1.3, 10.7, 15.54], [2.31, 9.02, 15.61], [5.09, 9.97, 16.23], [4.08, 8.29, 16.3], [2.87, 14.32, 16.55], [5.51, 14.72, 16.79], [4.05, 12.35, 17.1], [1.86, 11.07, 17.44], [3.7, 8.69, 18.23], [1.51, 15.03, 18.57], [0.06, 12.66, 18.88], [2.69, 13.06, 19.12], [1.48, 11.47, 19.36], [0.47, 9.79, 19.43], [3.28, 10.75, 20.05], [4.25, 9.06, 20.06], [5.47, 15.11, 20.4], [2.82, 7.93, 20.62], [4.3, 13.12, 20.93], [0.91, 11.89, 21.21], [4.73, 9.46, 22.03], [1.29, 8.15, 22.46], [2.68, 13.5, 22.72], [0.07, 13.79, 23.01], [1.32, 12.19, 23.22], [2.35, 10.54, 22.97], [5.05, 11.51, 23.93], [4.08, 9.82, 23.77], [2.9, 8.34, 24.17], [5.44, 8.7, 24.5], [3.99, 13.66, 24.78], [2.03, 12.33, 24.96], [2.36, 8.2, 38.0], [5.14, 7.48, 38.0], [4.11, 8.83, 36.78], [1.33, 6.84, 36.78], [0.37, 10.03, 37.05], [3.15, 5.64, 37.06], [5.48, 7.72, 35.38], [2.7, 7.95, 35.39], [1.54, 5.5, 34.56], [4.32, 10.18, 34.57], [3.12, 6.65, 33.78], [0.34, 9.02, 33.77], [4.74, 7.5, 32.79], [1.97, 8.18, 32.79], [2.86, 5.63, 31.89], [0.07, 10.04, 31.89], [4.45, 6.44, 30.74], [1.66, 9.37, 30.64], [0.77, 7.47, 30.28], [3.55, 8.35, 30.34], [5.51, 10.11, 29.16], [2.87, 5.73, 29.33], [1.99, 8.44, 27.85], [4.72, 7.42, 27.84], [3.88, 9.48, 27.7], [1.1, 6.6, 28.26], [5.51, 9.95, 26.5], [2.27, 5.61, 26.89], [2.36, 13.28, 38.0], [5.14, 12.56, 38.0], [4.11, 13.91, 36.78], [1.33, 11.92, 36.78], [0.37, 15.11, 37.05], [3.15, 10.72, 37.06], [5.48, 12.8, 35.38], [2.7, 13.03, 35.39], [1.54, 10.57, 34.56], [4.32, 0.02, 34.57], [3.12, 11.73, 33.78], [0.34, 14.1, 33.77], [4.74, 12.58, 32.79], [1.97, 13.25, 32.79], [2.86, 10.71, 31.89], [0.07, 15.11, 31.89], [4.44, 11.45, 30.68], [1.68, 14.35, 30.71], [0.77, 12.47, 30.32], [3.56, 13.34, 30.33], [0.03, 15.06, 29.21], [2.75, 10.76, 29.22], [2.04, 13.38, 27.89], [4.81, 12.55, 27.78], [3.95, 14.54, 27.78], [1.08, 11.4, 27.82], [5.54, 0.21, 26.59], [2.74, 10.88, 26.55], [2.36, 3.12, 38.0], [5.14, 2.4, 38.0], [4.11, 3.76, 36.78], [1.33, 1.76, 36.78], [0.37, 4.95, 37.05], [3.15, 0.57, 37.06], [5.48, 2.65, 35.38], [2.7, 2.87, 35.39], [1.54, 0.42, 34.56], [4.32, 5.1, 34.57], [3.12, 1.57, 33.78], [0.34, 3.94, 33.77], [4.74, 2.42, 32.79], [1.97, 3.1, 32.79], [2.86, 0.55, 31.89], [0.07, 4.96, 31.89], [4.43, 1.32, 30.67], [1.65, 4.21, 30.7], [0.78, 2.26, 30.38], [3.55, 3.26, 30.38], [0.05, 5.01, 29.23], [2.82, 0.52, 29.25], [1.92, 3.18, 28.03], [4.71, 2.33, 28.08], [3.78, 4.28, 28.03], [1.16, 1.25, 28.03], [5.21, 4.59, 26.62], [2.74, 0.72, 26.62]], "relaxed_positions_A": [[4.67, 6.21, 6.8], [1.23, 5.05, 7.18], [2.66, 2.76, 7.36], [0.16, 3.07, 7.66], [1.4, 1.6, 8.1], [2.25, 7.52, 7.74], [5.14, 0.77, 8.6], [4.12, 6.75, 8.48], [2.81, 5.23, 8.87], [5.52, 5.52, 9.12], [4.09, 3.27, 9.35], [1.99, 1.87, 9.83], [3.74, 7.11, 10.62], [1.54, 5.93, 10.92], [0.05, 3.44, 11.21], [2.68, 3.9, 11.47], [1.48, 2.32, 11.79], [0.51, 0.64, 11.8], [3.25, 1.58, 12.41], [4.26, 7.52, 12.48], [5.47, 5.93, 12.72], [2.84, 6.33, 12.96], [4.29, 3.96, 13.28], [0.92, 2.68, 13.61], [4.64, 0.3, 14.41], [1.27, 6.64, 14.74], [2.73, 4.27, 15.06], [0.09, 4.67, 15.3], [1.3, 3.08, 15.54], [2.31, 1.4, 15.61], [5.09, 2.35, 16.23], [4.08, 0.68, 16.3], [2.87, 6.71, 16.55], [5.51, 7.1, 16.79], [4.05, 4.73, 17.1], [1.86, 3.46, 17.44], [3.7, 1.07, 18.23], [1.51, 7.41, 18.57], [0.06, 5.04, 18.88], [2.69, 5.44, 19.12], [1.48, 3.85, 19.36], [0.47, 2.18, 19.43], [3.29, 3.12, 20.06], [4.26, 1.44, 20.09], [5.45, 7.47, 20.37], [2.84, 0.29, 20.64], [4.31, 5.47, 20.94], [0.93, 4.22, 21.25], [4.71, 1.82, 22.09], [1.32, 0.48, 22.53], [2.71, 5.85, 22.65], [0.04, 6.13, 23.02], [1.38, 4.61, 23.26], [2.38, 2.92, 23.23], [5.12, 3.81, 24.1], [4.16, 2.12, 23.88], [2.94, 0.62, 24.35], [5.52, 0.97, 24.52], [4.03, 6.43, 24.79], [2.01, 5.08, 24.96], [4.67, 13.83, 6.8], [1.23, 12.66, 7.18], [2.66, 10.38, 7.36], [0.16, 10.69, 7.66], [1.4, 9.22, 8.1], [2.25, 15.13, 7.74], [5.14, 8.39, 8.6], [4.12, 14.37, 8.48], [2.81, 12.84, 8.87], [5.52, 13.13, 9.12], [4.09, 10.88, 9.35], [1.99, 9.49, 9.83], [3.74, 14.73, 10.62], [1.54, 13.55, 10.92], [0.05, 11.06, 11.21], [2.68, 11.52, 11.47], [1.48, 9.94, 11.79], [0.51, 8.26, 11.8], [3.25, 9.2, 12.41], [4.26, 15.14, 12.48], [5.47, 13.55, 12.72], [2.84, 13.95, 12.96], [4.29, 11.58, 13.28], [0.92, 10.3, 13.61], [4.64, 7.92, 14.41], [1.27, 14.26, 14.74], [2.73, 11.89, 15.06], [0.09, 12.28, 15.3], [1.3, 10.7, 15.54], [2.31, 9.02, 15.61], [5.09, 9.97, 16.23], [4.08, 8.29, 16.3], [2.87, 14.32, 16.55], [5.51, 14.72, 16.79], [4.05, 12.35, 17.1], [1.86, 11.07, 17.44], [3.7, 8.69, 18.23], [1.51, 15.03, 18.57], [0.06, 12.66, 18.88], [2.69, 13.06, 19.12], [1.48, 11.47, 19.36], [0.47, 9.79, 19.43], [3.28, 10.75, 20.05], [4.25, 9.05, 20.08], [5.47, 15.1, 20.39], [2.82, 7.93, 20.63], [4.3, 13.12, 20.92], [0.89, 11.86, 21.21], [4.73, 9.45, 22.04], [1.27, 8.11, 22.48], [2.66, 13.47, 22.68], [0.06, 13.76, 22.99], [1.31, 12.17, 23.19], [2.31, 10.5, 22.99], [5.04, 11.49, 23.91], [4.06, 9.79, 23.77], [2.89, 8.3, 24.18], [5.43, 8.72, 24.53], [3.98, 13.67, 24.72], [2.05, 12.31, 24.93], [2.35, 8.3, 37.95], [5.13, 7.58, 37.95], [4.1, 8.94, 36.73], [1.31, 6.94, 36.73], [0.35, 10.13, 37.0], [3.13, 5.75, 37.01], [5.47, 7.83, 35.33], [2.69, 8.05, 35.33], [1.53, 5.6, 34.51], [4.31, 10.28, 34.52], [3.11, 6.75, 33.72], [0.33, 9.12, 33.72], [4.73, 7.6, 32.73], [1.96, 8.28, 32.74], [2.85, 5.74, 31.84], [0.05, 10.14, 31.84], [4.41, 6.49, 30.64], [1.65, 9.46, 30.63], [0.77, 7.53, 30.3], [3.53, 8.41, 30.32], [5.51, 10.18, 29.13], [2.86, 5.8, 29.09], [2.01, 8.51, 27.82], [4.7, 7.6, 27.9], [3.92, 9.56, 27.66], [1.05, 6.77, 28.37], [5.59, 10.06, 26.46], [1.1, 5.71, 26.73], [2.35, 13.38, 37.95], [5.13, 12.66, 37.95], [4.1, 14.02, 36.73], [1.31, 12.02, 36.73], [0.35, 15.21, 37.0], [3.13, 10.83, 37.01], [5.47, 12.9, 35.33], [2.69, 13.13, 35.33], [1.53, 10.68, 34.51], [4.31, 0.12, 34.52], [3.11, 11.83, 33.72], [0.33, 14.2, 33.72], [4.73, 12.68, 32.73], [1.96, 13.36, 32.74], [2.85, 10.81, 31.84], [0.05, 15.22, 31.84], [4.42, 11.52, 30.62], [1.68, 14.4, 30.72], [0.78, 12.52, 30.31], [3.57, 13.4, 30.3], [0.09, 15.05, 29.19], [2.74, 10.82, 29.16], [2.02, 13.43, 27.86], [4.79, 12.6, 27.83], [3.98, 14.58, 27.74], [1.09, 11.5, 27.76], [5.62, 0.2, 26.57], [2.8, 10.94, 26.5], [2.35, 3.22, 37.95], [5.13, 2.5, 37.95], [4.1, 3.86, 36.73], [1.31, 1.87, 36.73], [0.35, 5.05, 37.0], [3.13, 0.67, 37.01], [5.47, 2.75, 35.33], [2.69, 2.97, 35.33], [1.53, 0.52, 34.51], [4.31, 5.2, 34.52], [3.11, 1.68, 33.72], [0.33, 4.04, 33.72], [4.73, 2.53, 32.73], [1.96, 3.2, 32.74], [2.85, 0.66, 31.84], [0.05, 5.06, 31.84], [4.45, 1.42, 30.61], [1.61, 4.27, 30.68], [0.87, 2.32, 30.37], [3.54, 3.39, 30.32], [0.04, 5.04, 29.17], [2.84, 0.55, 29.21], [1.95, 3.28, 27.86], [4.81, 2.2, 28.24], [3.88, 4.1, 28.22], [1.23, 1.32, 28.02], [4.53, 3.92, 26.31], [2.79, 0.79, 26.59]], "largest_force_eV_per_A": 0.055}, "notes_on_the_results": {"warnings": ["The joined cell has rearranged, moving an atom of Pd in Pd₅B₂ by 1.7 Å, and another search could end elsewhere.", "The crystals have begun to react or mix, and the values include that. These atoms have lost at least half of their shortest bonds to their own crystal, and are bonded to the other: 2 Pd of Pd₅B₂ (from B to O).", "In the joined cell, through much of the slab of Pd₅B₂, some distances between neighbours have changed by about 0.6 Å beyond any strain, so it may no longer have the structure that is named."]}, "run_times": ["structure search with the learned potential PET-MAD and D3 (204 atoms): 715 s on 16 vCPUs (AMD EPYC).", "r²SCAN+rVV10 potentials and edges of a bulk crystal in our DFT code (24 atoms): 8 s on 16 vCPUs (AMD EPYC).", "HSE06 band edges of a bulk crystal in our DFT code (24 atoms): 14 s on 60 vCPUs (AMD EPYC).", "r²SCAN+rVV10 relaxation of a slab in our DFT code, 7 runs (84 to 204 atoms): 119 to 3,251 s each on 16 vCPUs (Intel Xeon).", "r²SCAN+rVV10 single point of a slab in our DFT code, 7 runs (84 to 204 atoms): 77 to 1,531 s each on 16 vCPUs (AMD EPYC, Intel Xeon)."]}